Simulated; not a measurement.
{"series": "Wet etching by HF with acetic acid, with 3 further water molecules: SiF–NHSiH₃, with F or NHSiH₃ on the centre", "what_changes": "the number of NHSiH₃ groups on the centre", "about": "These values are gathered from the members' own records, and the series may have further members that aren't given here. A pair of members is compared in the methods that have both. The methods disagree on it if two put it in opposite orders, each by more than any stated margin, and it's otherwise too close to tell if one is within that margin. Signs are counted likewise. A percentage is null where the mean size is within the margin. Agreement between methods doesn't show that they're right.", "quantities": [{"quantity": "the free-energy barrier at 25 °C, in kJ/mol, as the largest rise from the separate reactants, their complex or an intermediate", "methods_and_checks": ["Each cluster is a free molecule, whose name gives the bond that breaks after a dash, or as atoms 1 and 2 of its SMILES, and one step's rate isn't a film's etch rate. The functionals' values are def2-TZVPD single points by PySCF 2.15.1, in SMD water unless another continuum is named, on B3LYP-D4's structures, which a learned potential proposed, and with B3LYP-D4's vibrations. Any CCSD(T) is Psi4 1.11's DLPNO, with MP2's correction to the basis limit and ωB97M-V's solvation. The separate reactants are the cluster alone, and the etchant with its waters, each at 1 mol/L but for water, which is pure. Every method's barrier is along the path whose top is the lowest found by ωB97M-V, though it may start from a minimum beside that path, and every method's highest free energy is on that same path, which needn't be the lowest by the other methods. These calculations missed their check against measurements. ωB97M-V's barriers are 13 kJ/mol (17%) off on average for molecules in water, and order 49 of 53 clearly different pairs rightly, but its differences are about as far off as the measured ones are large. Against films' etch rates it's 27 kJ/mol (30%) off for Si, Ge and their compounds, and 44 (54%) too low for metals' oxides. It orders only 24 of 35 clear pairs of films rightly, and wrongly makes nitride faster than silica in dilute HF, and Ge slower than Si in H₂O₂.", "The etchant's parts start together, and the cost of bringing them together from a dilute bath is left out."], "members": [{"member": "SiF₃–NHSiH₃", "note": "Associative. Its zero leaves out the coming together of C₂H₄O₂ and HF from a dilute bath, whose free energy is +5 kJ/mol by ωB97M-V at 1 mol/L, from three waters round each.", "ωB97M-V": 42.8, "PBE0-D3(BJ)": 39.5, "r²SCAN-D4": 36.9, "LC-ωPBE-D3(BJ)": 45.0, "ωB97M-V in C-PCM": 47.1}, {"member": "Si(NHSiH₃)₂F–NHSiH₃", "note": "Associative. Its zero leaves out the coming together of C₂H₄O₂ and HF from a dilute bath, whose free energy is +5 kJ/mol by ωB97M-V at 1 mol/L, from three waters round each.", "ωB97M-V": 45.7, "PBE0-D3(BJ)": 47.9, "r²SCAN-D4": 37.0, "LC-ωPBE-D3(BJ)": 49.2, "ωB97M-V in C-PCM": 58.7}], "agreement": {"margin": 4.0, "all methods": {"on_each_member's_sign": {"agree": 2, "disagree": 0}, "on_each_pair's_order": {"agree": 0, "disagree": 0, "too_close_to_tell": 1}}, "PBE0-D3(BJ) against ωB97M-V": {"on_each_member's_sign": {"agree": 2, "disagree": 0}, "on_each_pair's_order": {"agree": 0, "disagree": 0, "too_close_to_tell": 1}, "mean_difference": -0.55, "mean_absolute_difference_as_percent_of_the_mean_size": 6.2, "mean_absolute_difference_in_changes_between_members_as_percent_of_their_mean_size": null}, "r²SCAN-D4 against ωB97M-V": {"on_each_member's_sign": {"agree": 2, "disagree": 0}, "on_each_pair's_order": {"agree": 0, "disagree": 0, "too_close_to_tell": 1}, "mean_difference": -7.3, "mean_absolute_difference_as_percent_of_the_mean_size": 16.5, "mean_absolute_difference_in_changes_between_members_as_percent_of_their_mean_size": null}, "LC-ωPBE-D3(BJ) against ωB97M-V": {"on_each_member's_sign": {"agree": 2, "disagree": 0}, "on_each_pair's_order": {"agree": 0, "disagree": 0, "too_close_to_tell": 1}, "mean_difference": 2.85, "mean_absolute_difference_as_percent_of_the_mean_size": 6.4, "mean_absolute_difference_in_changes_between_members_as_percent_of_their_mean_size": null}, "ωB97M-V in C-PCM against ωB97M-V": {"on_each_member's_sign": {"agree": 2, "disagree": 0}, "on_each_pair's_order": {"agree": 0, "disagree": 0, "too_close_to_tell": 1}, "mean_difference": 8.65, "mean_absolute_difference_as_percent_of_the_mean_size": 19.5, "mean_absolute_difference_in_changes_between_members_as_percent_of_their_mean_size": null}}}, {"quantity": "the path's highest free energy above the separate reactants at 25 °C, in kJ/mol", "methods_and_checks": ["Each cluster is a free molecule, whose name gives the bond that breaks after a dash, or as atoms 1 and 2 of its SMILES, and one step's rate isn't a film's etch rate. The functionals' values are def2-TZVPD single points by PySCF 2.15.1, in SMD water unless another continuum is named, on B3LYP-D4's structures, which a learned potential proposed, and with B3LYP-D4's vibrations. Any CCSD(T) is Psi4 1.11's DLPNO, with MP2's correction to the basis limit and ωB97M-V's solvation. The separate reactants are the cluster alone, and the etchant with its waters, each at 1 mol/L but for water, which is pure. Every method's barrier is along the path whose top is the lowest found by ωB97M-V, though it may start from a minimum beside that path, and every method's highest free energy is on that same path, which needn't be the lowest by the other methods. These calculations missed their check against measurements. ωB97M-V's barriers are 13 kJ/mol (17%) off on average for molecules in water, and order 49 of 53 clearly different pairs rightly, but its differences are about as far off as the measured ones are large. Against films' etch rates it's 27 kJ/mol (30%) off for Si, Ge and their compounds, and 44 (54%) too low for metals' oxides. It orders only 24 of 35 clear pairs of films rightly, and wrongly makes nitride faster than silica in dilute HF, and Ge slower than Si in H₂O₂.", "The etchant's parts start together, and the cost of bringing them together from a dilute bath is left out."], "members": [{"member": "SiF₃–NHSiH₃", "ωB97M-V": 30.8, "PBE0-D3(BJ)": 34.3, "r²SCAN-D4": 25.4, "LC-ωPBE-D3(BJ)": 33.0, "ωB97M-V in C-PCM": 47.1}, {"member": "Si(NHSiH₃)₂F–NHSiH₃", "ωB97M-V": 45.7, "PBE0-D3(BJ)": 47.9, "r²SCAN-D4": 37.0, "LC-ωPBE-D3(BJ)": 49.2, "ωB97M-V in C-PCM": 58.7}], "agreement": {"margin": 4.0, "all methods": {"on_each_member's_sign": {"agree": 2, "disagree": 0}, "on_each_pair's_order": {"agree": 1, "disagree": 0}}, "PBE0-D3(BJ) against ωB97M-V": {"on_each_member's_sign": {"agree": 2, "disagree": 0}, "on_each_pair's_order": {"agree": 1, "disagree": 0}, "mean_difference": 2.85, "mean_absolute_difference_as_percent_of_the_mean_size": 7.5, "mean_absolute_difference_in_changes_between_members_as_percent_of_their_mean_size": 8.7}, "r²SCAN-D4 against ωB97M-V": {"on_each_member's_sign": {"agree": 2, "disagree": 0}, "on_each_pair's_order": {"agree": 1, "disagree": 0}, "mean_difference": -7.05, "mean_absolute_difference_as_percent_of_the_mean_size": 18.4, "mean_absolute_difference_in_changes_between_members_as_percent_of_their_mean_size": 22.1}, "LC-ωPBE-D3(BJ) against ωB97M-V": {"on_each_member's_sign": {"agree": 2, "disagree": 0}, "on_each_pair's_order": {"agree": 1, "disagree": 0}, "mean_difference": 2.85, "mean_absolute_difference_as_percent_of_the_mean_size": 7.5, "mean_absolute_difference_in_changes_between_members_as_percent_of_their_mean_size": 8.7}, "ωB97M-V in C-PCM against ωB97M-V": {"on_each_member's_sign": {"agree": 2, "disagree": 0}, "on_each_pair's_order": {"agree": 1, "disagree": 0}, "mean_difference": 14.7, "mean_absolute_difference_as_percent_of_the_mean_size": 38.3, "mean_absolute_difference_in_changes_between_members_as_percent_of_their_mean_size": 22.1}}}]}